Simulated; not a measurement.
{"material": "F-43m InP(100) on R-3m LiRhO₂(10-14)", "family": "junctions of semiconductors and insulators", "design": {"substrate": "LiRhO2", "film": "InP", "fit": 1}, "method": "One abrupt interface between two stoichiometric slabs in vacuum, at 0 K, with the film strained to the substrate. Indices are on the axes of each space group's standard setting. Each crystal was relaxed beforehand in r²SCAN+rVV10 in VASP. The learned potential PET-MAD ranked its faces and endings, and with D3 chose the arrangement, and but for magnetic metals and some other magnets set the film's thinning and inner displacements and each slab's far face, which DFT holds as they are. r²SCAN+rVV10 in our DFT code (PAW, 480 eV, dipole correction) relaxed up to 6 Å on each side of the interface, and the same atoms of each slab alone, for up to three pairs of endings. The values are those of the pair with the highest work of separation less the cost of its two cuts, which is the potential's less what the bare slabs gain in DFT. Band edges are those of the unstrained bulk crystals in HSE06, plus any spin–orbit shift from r²SCAN in VASP, lined up by the atoms' potentials in each slab's middle, and followed to the interface along any field there.", "check_against_measurements": {"summary": "The valence offsets were compared with published measurements on 103 pairs, whatever face was measured, and the conduction offsets on 40, many of them derived from measured gaps. They were 0.91 and 0.93 eV off (root mean square). Half of the valence offsets were within 0.38 eV, but 19 missed by over 1 eV, and the worst by 3.9 eV. Sorted afterwards, those with a face that is said to be made neutral by a partly filled plane, or with a warning of a field, did no better than predicting no change, and those with a gap of over 6 eV were about 1.2 eV off. The work and the dipole are unchecked. About a fifth of the library was added after this comparison: most of its magnets, ordered alloys and semimetals, every crystal of over 24 atoms, and those with Pr, Nd or a noble gas.", "properties": {"valence offset": {"bar": "missed, with a mean error in a change of 0.92 eV, against a bar of 0.35 and 1.76 for predicting no change", "least_change_taken_as_resolved": "0.95 eV"}, "conduction offset": {"bar": "missed, with a mean error in a change of 0.70 eV, against a bar of 0.35 and 1.42 for predicting no change", "least_change_taken_as_resolved": "0.95 eV"}}}, "known_limit": "Our DFT code often warns that a k-mesh, which is shifted off Γ, lacks the crystal's symmetry. For 107 bulk crystals with that warning, the HSE06 gaps were within 0.1 eV of VASP's. Its effect on the slabs is untested.", "warnings": ["Nothing tests how far the two crystals would react in time, or whether this interface could be grown. Other faces, endings or oxygen contents can give very different values."], "caution": "Some of these results are doubtful; see the notes after them.", "substrate": {"formula": "LiRhO2", "space_group": "R-3m", "lattice_lengths_A": [3.034, 3.034, 13.973], "face": "(10-14)", "cells_in_the_ending": 1, "outer_planes_before_relaxing": "LiRhO₂, LiRhO₂ at 2.1 Å", "on_the_relaxed_bare_face": "each element's outermost atom lies at a depth of 0.0 Å for Rh, 0.0 Å for O and 0.1 Å for Li", "hse06_gap_eV": 3.38, "r2scan_rvv10_gap_without_spin_orbit_coupling_eV": 1.85, "spin_orbit_coupling_included": true, "bare_ionisation_energy_eV": 5.53, "bare_electron_affinity_eV": 2.15}, "film": {"formula": "InP", "space_group": "F-43m", "lattice_lengths_A": [5.886, 5.886, 5.886], "face": "(100)", "cells_in_the_ending": 2, "outer_planes_before_relaxing": "In, P₂ at 1.5 Å, In₂ at 2.9 Å", "on_the_relaxed_bare_face": "each element's outermost atom lies at a depth of 0.0 Å for In and 0.2 Å for P", "note": "The lattice lengths are the unstrained crystal's, and the bare levels the strained film's.", "hse06_gap_eV": 1.38, "r2scan_rvv10_gap_without_spin_orbit_coupling_eV": 1.06, "spin_orbit_coupling_included": true, "bare_ionisation_energy_eV": 5.2, "bare_electron_affinity_eV": 3.82}, "fit": "2 cells of InP(100) on 2 of LiRhO₂(10-14), with [001] along [20-2-1], in 35.4 Å² and 104 atoms; the film is strained by +3.1% and −1.0% in the plane and −1.2% along its normal", "values": {"valence_offset_eV": 0.58, "conduction_offset_eV": -1.42, "work_of_separation_J_per_m2": 1.56, "shortest_distance_across_A": 2.25, "interface_dipole_eV": 0.25, "alignment": "straddling (type I), with the lower conduction edge in InP and the higher valence edge in InP"}, "standard_errors": {}, "definitions": {"valence_offset_eV": "The film's valence edge less the substrate's.", "conduction_offset_eV": "The film's conduction edge less the substrate's.", "work_of_separation_J_per_m2": "The energy to part the interface into two relaxed slabs, with the film still strained.", "shortest_distance_across_A": "The shortest distance between an atom of the substrate and one of the film.", "interface_dipole_eV": "How far joining raises the film's levels against the substrate's, from where a common vacuum level puts them."}, "search": ["the learned potential PET-MAD, with D3's dispersion, relaxed 32 placings of 2 pairs of endings, and has a work of separation of 1.52 J/m² for this one", "LiRhO₂ ends, before relaxing and in one cell of its face, in LiRhO₂, LiRhO₂ at 2.1 Å", "InP(100) is made neutral by a partly filled outer plane, and ends, before relaxing and in 2 cells of its face, in In, P₂ at 1.5 Å, In₂ at 2.9 Å"], "other_endings": ["in the same DFT with InP ending in P, In₂ at 1.5 Å, P₂ at 2.9 Å, which ranks 0.16 J/m² behind: valence offset +0.73 eV, conduction offset −1.27 eV, dipole +1.79 eV and work of separation 1.74 J/m², with a bare ionisation energy of 6.59 eV for InP and P–O nearest across (its joined cell's furthest atom, of In, moved 0.69 Å; less sure, for a field in a slab and states deep in a bare slab's gap)"], "bonding": "shortest distance across 2.25 Å (In–O, the film's atom first); contacts within 1.17 times their covalent radii and 0.7 Å of both atoms' shortest: In–O 5.7 per nm² at 2.25–2.29 Å, P–Rh 5.7 per nm² at 2.38–2.40 Å, In–Li 5.7 per nm² at 2.71–2.78 Å", "structure": {"cell_A": [[0.0, 5.828, 0.0], [-6.069, 0.0, 0.0], [0.0, 0.0, 53.76]], "symbols": "O Li Rh O O Li Rh O O Li Rh O O Li Rh O O Li Rh O O Li Rh O O Li Rh O O Li Rh O O Li Rh O O Li Rh O O Li Rh O O Li Rh O O Li Rh O O Li Rh O O Li Rh O O Li Rh O O Li Rh O O Li Rh O In P P In In P P In In P P In In P P In In P P In In P P In In P P In In P P In", "substrate_atoms": 72, "positions_from_the_learned_potential_A": [[-1.52, 0.59, 7.05], [-0.0, 4.98, 7.05], [-0.0, 1.93, 7.0], [-1.52, 3.36, 7.07], [-0.0, 2.12, 8.98], [-1.53, 0.56, 9.05], [-1.52, 3.5, 9.11], [-6.07, 4.88, 9.17], [-1.52, 3.7, 11.19], [-0.01, 2.2, 11.27], [-6.07, 5.09, 11.21], [-1.52, 0.66, 11.24], [-0.0, 5.28, 13.25], [-1.52, 3.76, 13.3], [-1.52, 0.84, 13.3], [-0.0, 2.24, 13.34], [-1.52, 1.03, 15.35], [-0.0, 5.34, 15.4], [-0.0, 2.42, 15.4], [-1.52, 3.82, 15.44], [-0.0, 2.61, 17.45], [-1.52, 1.09, 17.5], [-1.52, 4.0, 17.5], [0.0, 5.4, 17.54], [-1.51, 4.19, 19.54], [-0.03, 2.66, 19.6], [-6.07, 5.58, 19.59], [-1.52, 1.15, 19.65], [-6.06, 5.75, 21.63], [-1.55, 4.15, 21.72], [-1.51, 1.3, 21.72], [-0.02, 2.69, 21.75], [-1.46, 1.42, 23.79], [-3.21, 5.47, 23.4], [-3.07, 2.7, 23.96], [-1.64, 4.26, 23.82], [-4.56, 0.59, 7.05], [-3.04, 4.98, 7.05], [-3.04, 1.93, 7.0], [-4.56, 3.36, 7.07], [-3.03, 2.12, 8.98], [-4.56, 0.56, 9.05], [-4.55, 3.5, 9.11], [-3.03, 4.88, 9.17], [-4.55, 3.7, 11.19], [-3.05, 2.2, 11.27], [-3.03, 5.09, 11.21], [-4.55, 0.66, 11.24], [-3.03, 5.28, 13.25], [-4.55, 3.76, 13.3], [-4.55, 0.84, 13.3], [-3.03, 2.24, 13.34], [-4.55, 1.03, 15.35], [-3.03, 5.34, 15.4], [-3.03, 2.42, 15.4], [-4.55, 3.82, 15.44], [-3.03, 2.61, 17.45], [-4.55, 1.09, 17.5], [-4.55, 4.0, 17.5], [-3.03, 5.4, 17.54], [-4.55, 4.19, 19.54], [-3.02, 2.66, 19.62], [-3.03, 5.58, 19.58], [-4.55, 1.15, 19.61], [-3.04, 5.76, 21.6], [-4.55, 4.08, 21.64], [-4.56, 1.34, 21.67], [-3.01, 2.71, 21.72], [-4.64, 1.46, 23.7], [-5.7, 5.62, 23.48], [-0.0, 2.96, 23.93], [-4.49, 4.17, 23.69], [-4.54, 2.83, 46.76], [-0.18, 1.16, 46.56], [-2.84, 4.5, 46.56], [-1.51, 2.83, 45.05], [-4.55, 5.74, 45.0], [-3.03, 1.38, 43.55], [-6.07, 4.27, 43.55], [-4.55, 2.83, 42.11], [-1.51, 5.74, 42.11], [-6.07, 1.37, 40.65], [-3.03, 4.28, 40.65], [-1.51, 2.83, 39.2], [-4.55, 5.74, 39.2], [-3.03, 1.37, 37.75], [-6.07, 4.28, 37.75], [-4.55, 2.83, 36.29], [-1.51, 5.74, 36.29], [-6.07, 1.37, 34.84], [-3.03, 4.28, 34.84], [-1.51, 2.83, 33.38], [-4.55, 5.74, 33.38], [-3.03, 1.37, 31.93], [-6.07, 4.28, 31.93], [-4.55, 2.83, 30.47], [-1.51, 5.74, 30.47], [-6.03, 1.29, 29.02], [-3.07, 4.37, 29.02], [-1.51, 2.83, 27.73], [-4.55, 5.75, 27.38], [-3.13, 1.72, 26.13], [-5.93, 3.91, 26.14], [-1.53, 5.69, 25.53]], "relaxed_positions_A": [[-1.52, 0.59, 7.05], [-0.0, 4.98, 7.05], [-0.0, 1.93, 7.0], [-1.52, 3.36, 7.07], [-0.0, 2.12, 8.98], [-1.53, 0.56, 9.05], [-1.52, 3.5, 9.11], [-6.07, 4.88, 9.17], [-1.52, 3.7, 11.19], [-0.01, 2.2, 11.27], [-6.07, 5.09, 11.21], [-1.52, 0.66, 11.24], [0.0, 5.28, 13.25], [-1.52, 3.76, 13.3], [-1.52, 0.84, 13.3], [0.0, 2.24, 13.34], [-1.52, 1.03, 15.35], [0.0, 5.34, 15.4], [0.0, 2.42, 15.4], [-1.52, 3.82, 15.44], [0.0, 2.61, 17.45], [-1.52, 1.09, 17.5], [-1.52, 4.0, 17.5], [0.0, 5.4, 17.54], [-1.52, 4.19, 19.55], [-0.02, 2.64, 19.57], [-6.07, 5.58, 19.6], [-1.52, 1.15, 19.68], [-6.06, 5.75, 21.63], [-1.52, 4.15, 21.72], [-1.52, 1.31, 21.75], [-0.03, 2.68, 21.84], [-1.46, 1.41, 23.81], [-3.19, 5.45, 23.41], [-3.07, 2.71, 23.99], [-1.63, 4.25, 23.84], [-4.56, 0.59, 7.05], [-3.04, 4.98, 7.05], [-3.04, 1.93, 7.0], [-4.56, 3.36, 7.07], [-3.03, 2.12, 8.98], [-4.56, 0.56, 9.05], [-4.55, 3.5, 9.11], [-3.03, 4.88, 9.17], [-4.55, 3.7, 11.19], [-3.05, 2.2, 11.27], [-3.03, 5.09, 11.21], [-4.55, 0.66, 11.24], [-3.03, 5.28, 13.25], [-4.55, 3.76, 13.3], [-4.55, 0.84, 13.3], [-3.03, 2.24, 13.34], [-4.55, 1.03, 15.35], [-3.03, 5.34, 15.4], [-3.03, 2.42, 15.4], [-4.55, 3.82, 15.44], [-3.03, 2.61, 17.45], [-4.55, 1.09, 17.5], [-4.55, 4.0, 17.5], [-3.03, 5.4, 17.54], [-4.55, 4.19, 19.55], [-3.02, 2.65, 19.59], [-3.04, 5.59, 19.59], [-4.55, 1.15, 19.64], [-3.05, 5.77, 21.61], [-4.54, 4.08, 21.63], [-4.56, 1.34, 21.71], [-3.02, 2.71, 21.81], [-4.63, 1.44, 23.74], [-5.7, 5.62, 23.5], [0.0, 2.97, 23.98], [-4.49, 4.16, 23.7], [-4.53, 2.85, 46.81], [-0.17, 1.19, 46.62], [-2.83, 4.52, 46.62], [-1.51, 2.85, 45.1], [-4.54, 5.77, 45.06], [-3.02, 1.4, 43.61], [-6.06, 4.3, 43.61], [-4.54, 2.85, 42.16], [-1.51, 5.76, 42.16], [-6.06, 1.39, 40.71], [-3.03, 4.31, 40.71], [-1.51, 2.85, 39.25], [-4.54, 5.76, 39.25], [-3.03, 1.39, 37.8], [-6.06, 4.31, 37.8], [-4.54, 2.85, 36.35], [-1.51, 5.76, 36.35], [-6.06, 1.39, 34.89], [-3.03, 4.31, 34.89], [-1.51, 2.85, 33.44], [-4.54, 5.76, 33.44], [-3.03, 1.39, 31.98], [-6.06, 4.31, 31.98], [-4.54, 2.85, 30.53], [-1.51, 5.76, 30.53], [-6.02, 1.31, 29.07], [-3.06, 4.39, 29.07], [-1.5, 2.85, 27.8], [-4.54, 5.77, 27.42], [-3.13, 1.77, 26.17], [-5.94, 3.93, 26.17], [-1.53, 5.73, 25.53]], "largest_force_eV_per_A": 0.068}, "notes_on_the_results": {"warnings": ["InP's bare levels, and so the dipole, are those of its partly filled plane, and may be far from a real surface's. So may the line-up, where the crystals hardly bond."]}, "run_times": ["structure search with the learned potential PET-MAD and D3 (104 atoms): 214 s on 16 vCPUs (Intel Xeon).", "r²SCAN+rVV10 potentials and edges of a bulk crystal in our DFT code, 2 runs (2 to 4 atoms): 7 to 13 s each on 16 vCPUs (AMD EPYC, Intel Xeon).", "HSE06 band edges of a bulk crystal in our DFT code, 2 runs (2 to 4 atoms): 5 to 19 s each on 16 vCPUs (AMD EPYC, Intel Xeon).", "r²SCAN+rVV10 relaxation of a slab in our DFT code, 5 runs (32 to 104 atoms): 39 to 332 s each on 16 vCPUs (AMD EPYC).", "r²SCAN+rVV10 single point of a slab in our DFT code, 5 runs (32 to 104 atoms): 17 to 154 s each on 16 vCPUs (AMD EPYC)."]}